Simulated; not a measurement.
{"material": "Pm-3n Nb₃Ge(111) on Pna2₁ ZnCl₂(100)", "family": "metals on semiconductors and insulators", "design": {"substrate": "ZnCl2", "film": "Nb3Ge", "fit": 1}, "method": "One abrupt interface between two stoichiometric slabs in vacuum, at 0 K, with the film strained to the substrate. Indices are on the axes of each space group's standard setting. Each crystal was relaxed beforehand in r²SCAN+rVV10 in VASP. The learned potential PET-MAD ranked its faces and endings, and with D3 chose the arrangement, and but for magnetic metals and some other magnets set the film's thinning and inner displacements and each slab's far face, which DFT holds as they are. r²SCAN+rVV10 in our DFT code (PAW, 480 eV, dipole correction) relaxed up to 6 Å on each side of the interface, and the same atoms of each slab alone, for up to three pairs of endings. The values are those of the pair with the highest work of separation less the cost of its two cuts, which is the potential's less what the bare slabs gain in DFT. Band edges are those of the unstrained bulk crystals in HSE06, plus any spin–orbit shift from r²SCAN in VASP, lined up by the atoms' potentials in each slab's middle, and followed to the interface along any field there.", "check_against_measurements": {"summary": "The barriers were compared with published measurements on 249 pairs, whatever face was measured and with a pair's two barriers related by its measured gap, and were 0.45 eV off for electrons and 0.53 for holes (root mean square), with the largest misses on wide gaps. Their differences between two substrates under one metal beat predicting none, though for electrons only narrowly without the gaps of over 5 eV, but those between two metals on one substrate didn't: they were 0.44 eV off against 0.38, though 70% of those measured at 0.2 eV or more had the right sign. The works were compared with those of 62 pairs, mostly from liquid drops on ceramics or glass and then raised by 28% (the median by which the solid metals' calculated surface energies exceed their liquids' measured surface tensions), and were 0.76 J/m² too high on average, most of all on nitrides, SiC and diamond, and their differences were worse than predicting none (1.04 against 0.54 J/m²). The dipole is unchecked. Where two metals' barriers were calculated to differ by 0.65 eV or more, the measured difference was typically a third of that, so a ranking of metals is the calculation's, and may not hold in real contacts. The 25 electron barriers that were calculated at 0.6 eV or less, with 1.5 eV or more for holes, were 0.5 eV too low on average. About a fifth of the library was added after this comparison: most of its magnets, ordered alloys and semimetals, every crystal of over 24 atoms, and those with Pr, Nd or a noble gas. Eleven electron barriers with those metals, seven of them Cr's, were then 0.77 eV off, or 0.43 without Cr on BN, which was 2.2 eV too low. Three more were stopped unfinished.", "properties": {"electron barrier": {"bar": "missed, with an error in a change of substrate of 0.63 eV, against a bar of 0.40 and 1.31 for predicting no change", "least_change_taken_as_resolved": "0.65 eV"}, "hole barrier": {"bar": "missed, with an error in a change of substrate of 0.80 eV, against a bar of 0.40 and 1.71 for predicting no change", "least_change_taken_as_resolved": "0.8 eV"}}, "failed": {"a barrier's change between two metals on one substrate": "an error of 0.44 eV, against a bar of 0.40 and 0.38 for predicting no change", "work of separation": "an error in a change of 1.04 J/m², against a bar of 0.45 and 0.54 for predicting no change"}}, "known_limit": "Against measurements of liquid metals on crystals with a gap, this method's works of separation did worse than predicting no change. They are those of ideal, clean faces, and can be many times the measured ones, above all on diamond, SiC and nitrides.", "warnings": ["Nothing tests how far the two crystals would react in time, or whether this interface could be grown. Other faces, endings or oxygen contents can give very different values."], "caution": "Some of these results are doubtful; see the notes after them.", "substrate": {"formula": "ZnCl2", "space_group": "Pna2_1", "lattice_lengths_A": [6.367, 7.531, 6.056], "face": "(100)", "cells_in_the_ending": 1, "outer_planes_before_relaxing": "ZnCl₂, ZnCl₂ at 1.0 Å", "on_the_relaxed_bare_face": "each element's outermost atom lies at a depth of 0.0 Å for Cl and 0.7 Å for Zn", "hse06_gap_eV": 5.57, "r2scan_rvv10_gap_without_spin_orbit_coupling_eV": 4.61, "spin_orbit_coupling_included": true, "bare_ionisation_energy_eV": 8.95, "bare_electron_affinity_eV": 3.38}, "film": {"formula": "Nb3Ge", "space_group": "Pm-3n", "lattice_lengths_A": [5.134, 5.134, 5.134], "face": "(111)", "cells_in_the_ending": 1, "outer_planes_before_relaxing": "Nb₃, Ge at 0.7 Å, Nb₃ at 1.5 Å, Ge at 2.2 Å", "on_the_relaxed_bare_face": "each element's outermost atom lies at a depth of 0.0 Å for Nb and 0.7 Å for Ge", "note": "The lattice lengths are the unstrained crystal's, and the bare levels the strained film's.", "bare_work_function_eV": 3.7}, "fit": "2 cells of Nb₃Ge(111) on 2 of ZnCl₂(100), with [10-1] along [010], in 91.2 Å² and 136 atoms; the film is strained by +3.7% and −3.7% in the plane and +0.3% along its normal", "values": {"electron_barrier_eV": 1.24, "hole_barrier_eV": 4.32, "work_of_separation_J_per_m2": 1.9, "shortest_distance_across_A": 2.52, "interface_dipole_eV": -0.92}, "standard_errors": {}, "definitions": {"electron_barrier_eV": "The substrate's conduction edge less the Fermi level.", "hole_barrier_eV": "The Fermi level less the substrate's valence edge.", "work_of_separation_J_per_m2": "The energy to part the interface into two relaxed slabs, with the film still strained.", "shortest_distance_across_A": "The shortest distance between an atom of the substrate and one of the film.", "interface_dipole_eV": "How far joining raises the film's levels against the substrate's, from where a common vacuum level puts them."}, "search": ["the learned potential PET-MAD, with D3's dispersion, relaxed 64 placings of 2 pairs of endings, and has a work of separation of 2.04 J/m² for this one", "ZnCl₂ ends, before relaxing and in one cell of its face, in ZnCl₂, ZnCl₂ at 1.0 Å", "Nb₃Ge ends, before relaxing and in one cell of its face, in Nb₃, Ge at 0.7 Å, Nb₃ at 1.5 Å, Ge at 2.2 Å"], "other_endings": ["in the same DFT with Nb₃Ge ending in Ge, Nb₃ at 0.7 Å, Ge at 1.5 Å, Nb₃ at 2.2 Å, which ranks 0.51 J/m² behind: electron barrier 2.00 eV, hole barrier 3.57 eV, dipole −1.39 eV and work of separation 1.40 J/m², with a bare work function of 3.99 eV for Nb₃Ge and Ge–Zn nearest across (its joined cell's furthest atom, of Zn, moved 1.55 Å; less sure, for a rearranged joined cell and the start of a reaction or of mixing)"], "bonding": "shortest distance across 2.52 Å (Nb–Cl, the film's atom first); contacts within 1.17 times their covalent radii and 0.7 Å of both atoms' shortest: Nb–Cl 12.1 per nm² at 2.52–2.90 Å, Nb–Zn 13.2 per nm² at 2.62–3.25 Å", "structure": {"cell_A": [[0.0, 7.531, 0.0], [-12.112, 0.0, 0.0], [0.0, 0.0, 43.2]], "symbols": "Zn Cl Cl Cl Cl Zn Zn Cl Cl Cl Cl Zn Zn Cl Cl Cl Cl Zn Zn Cl Cl Cl Cl Zn Zn Cl Cl Cl Cl Zn Zn Cl Cl Cl Cl Zn Zn Cl Cl Cl Cl Zn Zn Cl Cl Cl Cl Zn Zn Cl Cl Cl Cl Zn Zn Cl Cl Cl Cl Zn Zn Cl Cl Cl Cl Zn Zn Cl Cl Cl Cl Zn Ge Nb Nb Nb Ge Nb Nb Nb Ge Nb Nb Nb Ge Nb Nb Nb Ge Nb Nb Nb Ge Nb Nb Nb Ge Nb Nb Nb Ge Nb Nb Nb Ge Nb Nb Nb Ge Nb Nb Nb Ge Nb Nb Nb Ge Nb Nb Nb Ge Nb Nb Nb Ge Nb Nb Nb Ge Nb Nb Nb Ge Nb Nb Nb", "substrate_atoms": 72, "positions_from_the_learned_potential_A": [[-3.21, 4.45, 7.42], [-5.31, 0.56, 6.68], [-5.3, 4.42, 6.72], [-2.24, 2.49, 7.5], [-2.24, 6.37, 7.89], [-12.01, 2.36, 7.62], [-3.01, 6.63, 10.03], [-5.36, 2.78, 9.84], [-5.27, 6.56, 10.11], [-2.24, 0.98, 10.98], [-2.28, 4.71, 11.03], [-12.05, 0.98, 11.04], [-3.04, 4.7, 13.17], [-5.3, 0.96, 13.2], [-5.31, 4.72, 13.24], [-2.28, 2.81, 14.17], [-2.27, 6.57, 14.22], [-0.01, 2.83, 14.25], [-3.04, 6.59, 16.35], [-5.3, 2.81, 16.38], [-5.31, 6.58, 16.43], [-2.28, 0.95, 17.35], [-2.27, 4.73, 17.4], [-0.01, 0.94, 17.43], [-3.2, 4.64, 19.44], [-5.41, 0.9, 19.67], [-5.41, 4.64, 19.98], [-2.38, 2.81, 20.52], [-2.19, 6.46, 20.53], [-0.12, 2.86, 20.47], [-2.91, 6.75, 22.57], [-5.67, 2.49, 23.17], [-4.9, 6.09, 23.34], [-2.31, 1.27, 23.38], [-2.1, 4.49, 23.87], [-10.23, 4.42, 25.18], [-9.26, 4.45, 7.42], [-11.37, 0.56, 6.68], [-11.35, 4.42, 6.72], [-8.29, 2.49, 7.5], [-8.3, 6.37, 7.89], [-5.96, 2.36, 7.62], [-9.06, 6.63, 10.03], [-11.41, 2.78, 9.84], [-11.33, 6.56, 10.11], [-8.29, 0.98, 10.98], [-8.34, 4.71, 11.03], [-6.0, 0.98, 11.04], [-9.1, 4.7, 13.17], [-11.36, 0.96, 13.2], [-11.37, 4.72, 13.24], [-8.34, 2.81, 14.17], [-8.33, 6.57, 14.22], [-6.07, 2.83, 14.25], [-9.1, 6.59, 16.35], [-11.36, 2.81, 16.38], [-11.37, 6.58, 16.43], [-8.34, 0.95, 17.35], [-8.33, 4.73, 17.4], [-6.07, 0.94, 17.43], [-9.16, 4.55, 19.43], [-11.47, 0.94, 19.62], [-11.47, 4.67, 19.35], [-8.43, 2.74, 20.59], [-8.94, 6.43, 20.72], [-6.16, 2.66, 20.92], [-10.28, 5.47, 22.25], [-11.22, 3.33, 22.5], [-11.79, 6.74, 23.37], [-8.38, 0.75, 23.92], [-8.37, 4.92, 23.6], [-4.23, 0.82, 25.1], [-2.28, 4.5, 36.52], [-2.73, 7.47, 35.91], [-10.49, 6.33, 35.92], [-11.79, 3.4, 35.9], [-0.24, 0.71, 35.08], [-3.76, 5.54, 34.53], [-2.31, 2.6, 34.56], [-0.69, 5.4, 34.55], [-4.28, 0.72, 33.72], [-10.79, 7.29, 33.06], [-0.25, 2.62, 33.03], [-1.76, 7.27, 33.02], [-2.24, 4.49, 32.29], [-11.83, 5.43, 31.54], [-4.25, 6.36, 31.55], [-2.75, 1.7, 31.56], [-0.22, 0.72, 30.82], [-0.72, 3.54, 30.07], [-2.25, 6.38, 30.07], [-3.74, 3.52, 30.06], [-4.26, 0.73, 29.32], [-1.77, 1.71, 28.6], [-0.2, 6.34, 28.61], [-10.79, 1.69, 28.65], [-2.21, 4.5, 27.86], [-2.75, 7.18, 27.07], [-4.17, 2.67, 27.06], [-11.85, 3.57, 27.07], [-0.23, 0.74, 26.65], [-3.82, 5.23, 25.64], [-1.98, 2.65, 25.67], [-0.76, 5.7, 25.69], [-8.34, 0.74, 36.52], [-8.79, 3.71, 35.91], [-4.43, 2.57, 35.92], [-5.74, 7.16, 35.9], [-6.3, 4.48, 35.08], [-9.81, 1.77, 34.53], [-8.37, 6.36, 34.56], [-6.74, 1.64, 34.55], [-10.33, 4.48, 33.72], [-4.73, 3.52, 33.06], [-6.3, 6.39, 33.03], [-7.82, 3.51, 33.02], [-8.29, 0.73, 32.29], [-5.78, 1.67, 31.54], [-10.3, 2.6, 31.55], [-8.81, 5.47, 31.56], [-6.27, 4.49, 30.82], [-6.76, 7.31, 30.08], [-8.28, 2.61, 30.08], [-9.8, 7.28, 30.08], [-10.3, 4.48, 29.34], [-7.81, 5.47, 28.59], [-6.24, 2.6, 28.58], [-4.73, 5.47, 28.61], [-8.25, 0.72, 27.91], [-8.77, 3.4, 27.16], [-10.23, 6.41, 27.1], [-5.8, 7.36, 27.06], [-6.26, 4.52, 26.59], [-9.91, 1.43, 25.79], [-8.07, 6.45, 25.68], [-6.88, 1.92, 25.65]], "relaxed_positions_A": [[-3.21, 4.45, 7.42], [-5.31, 0.56, 6.68], [-5.3, 4.42, 6.72], [-2.24, 2.49, 7.5], [-2.24, 6.37, 7.89], [-12.01, 2.36, 7.62], [-3.01, 6.63, 10.03], [-5.36, 2.78, 9.84], [-5.27, 6.56, 10.11], [-2.24, 0.98, 10.98], [-2.28, 4.71, 11.03], [-12.05, 0.98, 11.04], [-3.04, 4.7, 13.17], [-5.3, 0.96, 13.2], [-5.31, 4.72, 13.24], [-2.28, 2.81, 14.17], [-2.27, 6.57, 14.22], [-0.01, 2.83, 14.25], [-3.04, 6.59, 16.35], [-5.3, 2.81, 16.38], [-5.31, 6.58, 16.43], [-2.28, 0.95, 17.35], [-2.27, 4.73, 17.4], [-0.01, 0.94, 17.43], [-3.15, 4.7, 19.52], [-5.39, 0.93, 19.62], [-5.39, 4.63, 19.87], [-2.35, 2.8, 20.45], [-2.23, 6.51, 20.58], [-0.09, 2.89, 20.47], [-2.73, 6.67, 22.78], [-5.63, 2.52, 23.12], [-4.84, 6.1, 23.35], [-2.29, 1.29, 23.38], [-2.03, 4.46, 23.73], [-10.2, 4.38, 25.19], [-9.26, 4.45, 7.42], [-11.37, 0.56, 6.68], [-11.35, 4.42, 6.72], [-8.29, 2.49, 7.5], [-8.3, 6.37, 7.89], [-5.96, 2.36, 7.62], [-9.06, 6.63, 10.03], [-11.41, 2.78, 9.84], [-11.33, 6.56, 10.11], [-8.29, 0.98, 10.98], [-8.34, 4.71, 11.03], [-6.0, 0.98, 11.04], [-9.1, 4.7, 13.17], [-11.36, 0.96, 13.2], [-11.37, 4.72, 13.24], [-8.34, 2.81, 14.17], [-8.33, 6.57, 14.22], [-6.07, 2.83, 14.25], [-9.1, 6.59, 16.35], [-11.36, 2.81, 16.38], [-11.37, 6.58, 16.43], [-8.34, 0.95, 17.35], [-8.33, 4.73, 17.4], [-6.07, 0.94, 17.43], [-9.19, 4.56, 19.45], [-11.44, 0.95, 19.59], [-11.47, 4.66, 19.27], [-8.39, 2.73, 20.51], [-8.94, 6.43, 20.71], [-6.12, 2.69, 20.92], [-10.19, 5.48, 22.35], [-11.16, 3.32, 22.44], [-11.77, 6.74, 23.32], [-8.36, 0.74, 23.83], [-8.32, 4.9, 23.61], [-4.23, 0.82, 25.07], [-2.31, 4.5, 36.52], [-2.76, 7.47, 35.92], [-10.51, 6.33, 35.93], [-11.82, 3.39, 35.9], [-0.27, 0.71, 35.09], [-3.78, 5.54, 34.54], [-2.33, 2.59, 34.56], [-0.71, 5.4, 34.55], [-4.3, 0.72, 33.72], [-10.81, 7.28, 33.07], [-0.27, 2.62, 33.04], [-1.78, 7.27, 33.03], [-2.26, 4.49, 32.3], [-11.86, 5.43, 31.54], [-4.27, 6.36, 31.55], [-2.77, 1.7, 31.57], [-0.24, 0.72, 30.83], [-0.72, 3.51, 30.07], [-2.24, 6.39, 30.05], [-3.76, 3.52, 30.03], [-4.25, 0.72, 29.33], [-1.78, 1.69, 28.56], [-0.19, 6.33, 28.61], [-10.77, 1.7, 28.64], [-2.2, 4.49, 27.91], [-2.72, 7.15, 27.07], [-4.13, 2.68, 27.06], [-11.85, 3.6, 27.07], [-0.19, 0.74, 26.6], [-3.74, 5.18, 25.61], [-1.93, 2.71, 25.66], [-0.81, 5.68, 25.66], [-8.36, 0.73, 36.52], [-8.81, 3.7, 35.92], [-4.45, 2.56, 35.93], [-5.76, 7.16, 35.9], [-6.32, 4.48, 35.09], [-9.83, 1.77, 34.54], [-8.39, 6.36, 34.56], [-6.76, 1.63, 34.55], [-10.36, 4.48, 33.72], [-4.75, 3.52, 33.07], [-6.33, 6.38, 33.04], [-7.84, 3.5, 33.03], [-8.32, 0.72, 32.3], [-5.8, 1.66, 31.54], [-10.33, 2.59, 31.55], [-8.83, 5.46, 31.57], [-6.29, 4.48, 30.83], [-6.76, 7.28, 30.06], [-8.28, 2.63, 30.07], [-9.82, 7.28, 30.05], [-10.31, 4.48, 29.35], [-7.81, 5.46, 28.57], [-6.23, 2.57, 28.58], [-4.71, 5.48, 28.59], [-8.25, 0.71, 27.95], [-8.75, 3.39, 27.18], [-10.2, 6.43, 27.1], [-5.8, 7.4, 27.05], [-6.23, 4.5, 26.56], [-9.83, 1.39, 25.78], [-8.01, 6.5, 25.68], [-6.94, 1.9, 25.64]], "largest_force_eV_per_A": 0.052}, "notes_on_the_results": {"warnings": ["The joined cell has rearranged, moving an atom of Zn in ZnCl₂ by 4.2 Å, and another search could end elsewhere.", "The crystals have begun to react or mix, and the values include that. These atoms have lost at least half of their shortest bonds to their own crystal, and are bonded to the other: 3 Cl of ZnCl₂ (from Zn to Nb) and 1 Zn of ZnCl₂ (from Cl to Nb)."]}, "run_times": ["structure search with the learned potential PET-MAD and D3 (136 atoms): 344 s on 16 vCPUs (AMD EPYC).", "r²SCAN+rVV10 potentials and edges of a bulk crystal in our DFT code (12 atoms): 7 s on 16 vCPUs (AMD EPYC).", "HSE06 band edges of a bulk crystal in our DFT code (12 atoms): 11 s on 16 vCPUs (AMD EPYC).", "r²SCAN+rVV10 relaxation of a slab in our DFT code, 5 runs (64 to 136 atoms): 33 to 662 s each on 16 vCPUs (AMD EPYC, Intel Xeon).", "r²SCAN+rVV10 single point of a slab in our DFT code, 2 runs (136 atoms): 192 to 208 s each on 60 vCPUs (AMD EPYC, Intel Xeon).", "r²SCAN+rVV10 single point of a slab in our DFT code, 3 runs (64 to 72 atoms): 49 to 129 s each on 16 vCPUs (AMD EPYC, Intel Xeon)."]}